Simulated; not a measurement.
{"formula": "Ca2Sc3Sb4", "space_group": "P2_1/c", "property": "orbital make-up of the electronic states", "method": {"name": "r²SCAN+rVV10, with Löwdin's projections of the states", "program": "our DFT code", "known_error": "In our tests on 61 crystals, our DFT code and VASP agreed within 0.05 eV on a centre and 1 point on a share nine times in ten, but another choice of orbitals often changes a share by 10 to 60% of itself, and typically moves a centre by 0.1 eV, or by 0.3 for an early metal's d and 0.7 for a metal's p."}, "notes": ["Our DFT code projects the states on free atoms' orbitals, made orthogonal by Löwdin's method, and our own script averages over energy, so counts and shares are approximate.", "A shell's centre is the mean energy of the middle 80% of its filled states, over all its element's atoms, and its marks are the means around their 10% and 90% points. Its count includes its share of the bonds, so a formally empty shell has one too.", "Energies are from the Fermi level, and states are counted down to −17 eV. A shell may have gaps between its marks, so its centre is a mean and needn't be a level. Weight in a distant band can pull a mark far out, and the centre too.", "Densities of states are of both spins, and are converged to about 5%, except beside narrow peaks and in dips. Those at the Fermi level are averaged over about 0.1 eV, so beside a steep edge they take in its tail.", "The rest of the states lies in shells that aren't named, such as most elements' outer s, or in no orbital, as between the atoms. Most metals' empty p shells aren't projected on, so their neighbours' counts and shares take in part of that weight.", "The empty d shell of Ca is projected on for the shares, and not for the counts.", "The d shells of Ca and Sc are wide enough to take in part of the neighbours' states, so their weight in the filled states and at the Fermi level can be too high.", "These states are calculated without spin–orbit coupling, which would split Sb 5p."], "caution": "The crystal's structure or ground state is in some doubt; see the notes after the results.", "structure": {"cell": {"a": 8.03, "b": 7.952, "c": 7.919, "beta": 113.73}, "sites": [["Ca", "4e", 0.3111, 0.177, 0.4545], ["Sc", "2a", 0, 0, 0], ["Sc", "4e", 0.2502, 0.6468, 0.2565], ["Sb", "4e", 0.0009, 0.6513, 0.853], ["Sb", "4e", 0.4043, 0.547, 0.6675]], "relaxed_in": "r²SCAN+rVV10", "starting_structure": "a guess, made by putting other elements into another crystal's structure, and relaxing or resizing it with learned potentials"}, "values": {"filled_shells": {"Sc 3d": {"electrons_per_atom": 1.9, "centre_eV": -2.37, "lower_mark_eV": null, "upper_mark_eV": -0.4}, "Sb 5s": {"electrons_per_atom": 1.7, "centre_eV": -9.88, "lower_mark_eV": -10.7, "upper_mark_eV": -8.1}, "Sb 5p": {"electrons_per_atom": 4.3, "centre_eV": -3.07, "lower_mark_eV": -4.7, "upper_mark_eV": -1.5}}, "states_at_the_fermi_level_per_eV_per_atom": 0.45, "mean_states_per_eV_per_atom_in_ranges_from_the_fermi_level": {"−1.5 to 0 eV": 0.25, "−0.3 to 0 eV": 0.35, "0 to 0.3 eV": 0.89, "0 to 1.5 eV": 0.93}, "shares_at_the_fermi_level_percent": {"Sc 3d": 72, "Ca 3d": 14, "Sb 5p": 5, "the rest": 9}, "states_at_the_fermi_level_per_eV_per_atom_of_its_element": {"Ca 3d": 0.28, "Sc 3d": 0.97, "Sb 5s": 0.004, "Sb 5p": 0.05}}, "ground_state": {"method": "r²SCAN+rVV10", "program": "our DFT code", "energy_above_hull_meV_per_atom": 3, "magnetic_order": "ferromagnetic"}, "notes_on_the_results": {"notes": ["Part of Sc 3d lies far down, among the s bands, which pull its lower mark down to −6.3 eV, so that isn't given as a value.", "Within 1.5 eV of the Fermi level the density of states, per eV and atom and averaged over about 0.1 eV, is highest (1.08) at +1.25 eV. Within 1.5 eV of the Fermi level it is lowest (0.037) at −0.50 eV.", "The remaining notes are on the crystal's structure and ground state.", "DFT often gives a metal weak moments that the real one lacks, so this one's may not be real."]}, "run_times": {"this_property": ["Our DFT code, r²SCAN+rVV10 single point with density of states, 2 runs (18 atoms, 5×5×5 k-mesh, 9×9×9 k-mesh for the density of states, spin-polarised): 3.8 to 4.0 min each on 16 vCPUs (AMD EPYC).", "Of these, the runs added for the analysis of the shells (methods run: r²SCAN+rVV10) used 64 vCPU-minutes.", "Of these, the runs added for the analysis of the Fermi level (methods run: r²SCAN+rVV10) used 61 vCPU-minutes.", "A calculation may also rest on runs that weren't added for it."]}}